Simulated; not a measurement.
{"material": "Cmcm Zr₃AlN(001) on R-3m RbLuS₂(0001)", "family": "metals on semiconductors and insulators", "design": {"substrate": "RbLuS2", "film": "Zr3AlN", "fit": 1}, "method": "One abrupt interface between two stoichiometric slabs in vacuum, at 0 K, with the film strained to the substrate. Indices are on the axes of each space group's standard setting. Each crystal was relaxed beforehand in r²SCAN+rVV10 in VASP. The learned potential PET-MAD ranked its faces and endings, and with D3 chose the arrangement, and but for magnetic metals and some other magnets set the film's thinning and inner displacements and each slab's far face, which DFT holds as they are. r²SCAN+rVV10 in our DFT code (PAW, 480 eV, dipole correction) relaxed up to 6 Å on each side of the interface, and the same atoms of each slab alone, for up to three pairs of endings. The values are those of the pair with the highest work of separation less the cost of its two cuts, which is the potential's less what the bare slabs gain in DFT. Band edges are those of the unstrained bulk crystals in HSE06, plus any spin–orbit shift from r²SCAN in VASP, lined up by the atoms' potentials in each slab's middle, and followed to the interface along any field there.", "check_against_measurements": {"summary": "The barriers were compared with published measurements on 249 pairs, whatever face was measured and with a pair's two barriers related by its measured gap, and were 0.45 eV off for electrons and 0.53 for holes (root mean square), with the largest misses on wide gaps. Their differences between two substrates under one metal beat predicting none, though for electrons only narrowly without the gaps of over 5 eV, but those between two metals on one substrate didn't: they were 0.44 eV off against 0.38, though 70% of those measured at 0.2 eV or more had the right sign. The works were compared with those of 62 pairs, mostly from liquid drops on ceramics or glass and then raised by 28% (the median by which the solid metals' calculated surface energies exceed their liquids' measured surface tensions), and were 0.76 J/m² too high on average, most of all on nitrides, SiC and diamond, and their differences were worse than predicting none (1.04 against 0.54 J/m²). The dipole is unchecked. Where two metals' barriers were calculated to differ by 0.65 eV or more, the measured difference was typically a third of that, so a ranking of metals is the calculation's, and may not hold in real contacts. The 25 electron barriers that were calculated at 0.6 eV or less, with 1.5 eV or more for holes, were 0.5 eV too low on average. About a fifth of the library was added after this comparison: most of its magnets, ordered alloys and semimetals, every crystal of over 24 atoms, and those with Pr, Nd or a noble gas. Eleven electron barriers with those metals, seven of them Cr's, were then 0.77 eV off, or 0.43 without Cr on BN, which was 2.2 eV too low. Three more were stopped unfinished.", "properties": {"electron barrier": {"bar": "missed, with an error in a change of substrate of 0.63 eV, against a bar of 0.40 and 1.31 for predicting no change", "least_change_taken_as_resolved": "0.65 eV"}, "hole barrier": {"bar": "missed, with an error in a change of substrate of 0.80 eV, against a bar of 0.40 and 1.71 for predicting no change", "least_change_taken_as_resolved": "0.8 eV"}}, "failed": {"a barrier's change between two metals on one substrate": "an error of 0.44 eV, against a bar of 0.40 and 0.38 for predicting no change", "work of separation": "an error in a change of 1.04 J/m², against a bar of 0.45 and 0.54 for predicting no change"}}, "known_limit": "Against measurements of liquid metals on crystals with a gap, this method's works of separation did worse than predicting no change. They are those of ideal, clean faces, and can be many times the measured ones, above all on diamond, SiC and nitrides. Where our DFT code holds a lanthanide's 4f shell in the core, it uses pslibrary's PAW files with an added f projector. That projector was set by agreement with VASP, so a repeat in VASP isn't wholly independent.", "warnings": ["The 4f electrons of Lu are held in the core, as for a trivalent atom, by pslibrary's PAW files with an added f projector that was set by agreement with VASP.", "Nothing tests how far the two crystals would react in time, or whether this interface could be grown. Other faces, endings or oxygen contents can give very different values."], "caution": "Some of these results are doubtful; see the notes after them.", "substrate": {"formula": "RbLuS2", "space_group": "R-3m", "lattice_lengths_A": [3.949, 3.949, 22.801], "face": "(0001)", "cells_in_the_ending": 2, "outer_planes_before_relaxing": "Rb, S₂ at 2.4 Å", "on_the_relaxed_bare_face": "each element's outermost atom lies at a depth of 0.0 Å for Rb, 2.0 Å for S and 3.5 Å for Lu", "hse06_gap_eV": 3.23, "r2scan_rvv10_gap_without_spin_orbit_coupling_eV": 2.69, "spin_orbit_coupling_included": true, "bare_ionisation_energy_eV": 1.85, "bare_electron_affinity_eV": -1.38}, "film": {"formula": "Zr3AlN", "space_group": "Cmcm", "lattice_lengths_A": [3.361, 11.527, 8.983], "face": "(001)", "cells_in_the_ending": 1, "outer_planes_before_relaxing": "ZrAl, Zr at 1.9 Å, N at 2.2 Å, Zr at 2.6 Å", "on_the_relaxed_bare_face": "each element's outermost atom lies at a depth of 0.0 Å for Al, 0.2 Å for Zr and 2.3 Å for N", "note": "The lattice lengths are the unstrained crystal's, and the bare levels the strained film's.", "bare_work_function_eV": 3.94}, "fit": "4 cells of Zr₃AlN(001) on 6 of RbLuS₂(0001), with [100] along [1-100], in 81.0 Å² and 132 atoms; the film is strained by +2.8% and +1.7% in the plane and −1.7% along its normal", "values": {"electron_barrier_eV": 2.98, "hole_barrier_eV": 0.26, "work_of_separation_J_per_m2": 0.26, "shortest_distance_across_A": 3.79, "interface_dipole_eV": 2.35}, "standard_errors": {"electron_barrier_eV": 0.2, "hole_barrier_eV": 0.2, "interface_dipole_eV": 0.2}, "definitions": {"electron_barrier_eV": "The substrate's conduction edge less the Fermi level.", "hole_barrier_eV": "The Fermi level less the substrate's valence edge.", "work_of_separation_J_per_m2": "The energy to part the interface into two relaxed slabs, with the film still strained.", "shortest_distance_across_A": "The shortest distance between an atom of the substrate and one of the film.", "interface_dipole_eV": "How far joining raises the film's levels against the substrate's, from where a common vacuum level puts them.", "standard_errors": "Rough allowances for tied endings, a field in a slab, charge in r²SCAN's bands or a semimetal's gap on the k-mesh. They aren't statistical, and leave out the method's own error."}, "search": ["the learned potential PET-MAD, with D3's dispersion, relaxed 32 placings of 2 pairs of endings, and has a work of separation of 0.35 J/m² for this one", "RbLuS₂(0001) is made neutral by a partly filled outer plane, and ends, before relaxing and in 2 cells of its face, in Rb, S₂ at 2.4 Å", "Zr₃AlN ends, before relaxing and in one cell of its face, in ZrAl, Zr at 1.9 Å, N at 2.2 Å, Zr at 2.6 Å"], "other_endings": ["in the same DFT with Zr₃AlN ending in Zr, N at 0.4 Å, Zr at 0.8 Å, ZrAl at 2.6 Å, which ranks 0.06 J/m² behind: electron barrier 2.97 eV, hole barrier 0.27 eV, dipole +1.94 eV and work of separation 0.23 J/m², with a bare work function of 3.52 eV for Zr₃AlN and Zr–Rb nearest across (its joined cell's furthest atom, of Rb, moved 0.34 Å; less sure, for charge in r²SCAN's own bands and states deep in a bare slab's gap)"], "bonding": "shortest distance across 3.79 Å (Al–Rb, the film's atom first); contacts within 1.17 times their covalent radii and 0.7 Å of both atoms' shortest: Al–Rb 2.5 per nm² at 3.79–3.97 Å, Zr–Rb 4.9 per nm² at 4.13–4.38 Å", "structure": {"cell_A": [[-5.923, -3.42, 0.0], [5.923, -10.259, 0.0], [0.0, 0.0, 50.4]], "symbols": "Rb S S Lu Lu S S Rb Rb S S Lu Lu S S Rb Rb S S Lu Lu S S Rb Rb S S Lu Lu S S Rb Rb S S Lu Lu S S Rb Rb S S Lu Lu S S Rb Rb S S Lu Lu S S Rb Rb S S Lu Lu S S Rb Rb S S Lu Lu S S Rb Zr N Zr Zr Al Zr N Zr Zr Al Zr N Zr Zr Al Zr N Zr Zr Al Zr N Zr Zr Al Zr N Zr Zr Al Zr N Zr Zr Al Zr N Zr Zr Al Zr N Zr Zr Al Zr N Zr Zr Al Zr N Zr Zr Al Zr N Zr Zr Al", "substrate_atoms": 72, "positions_from_the_learned_potential_A": [[-0.02, -6.85, 6.61], [-1.98, -7.98, 8.69], [-0.0, -4.56, 8.68], [1.98, -5.69, 10.12], [-2.0, -5.71, 10.14], [0.0, -6.84, 11.59], [1.96, -3.42, 11.59], [-0.0, -4.56, 13.91], [-1.97, -7.98, 13.91], [-1.97, -5.7, 16.26], [1.97, -5.7, 16.26], [-3.95, -6.84, 17.71], [-0.0, -6.84, 17.71], [-0.0, -4.56, 19.15], [-1.97, -7.98, 19.15], [1.97, -5.7, 21.51], [-1.97, -5.7, 21.51], [-0.01, -6.84, 23.77], [-3.94, -6.83, 23.78], [-1.99, -7.98, 25.27], [0.01, -4.55, 25.26], [1.97, -5.7, 26.67], [-1.97, -5.7, 26.68], [0.02, -6.84, 28.83], [-2.0, -3.43, 6.61], [-3.96, -4.56, 8.69], [3.95, -11.4, 8.68], [0.01, -2.28, 10.12], [1.95, -12.55, 10.14], [-1.97, -3.42, 11.59], [5.91, -10.26, 11.59], [-1.97, -1.14, 13.91], [-3.95, -4.56, 13.91], [-3.95, -2.28, 16.26], [0.0, -2.28, 16.26], [-5.92, -3.42, 17.71], [-1.97, -3.42, 17.71], [-1.97, -1.14, 19.15], [-3.95, -4.56, 19.15], [-0.0, -2.28, 21.51], [-3.95, -2.28, 21.51], [-1.99, -3.42, 23.78], [-5.92, -3.42, 23.78], [-3.97, -4.57, 25.29], [-1.96, -1.13, 25.26], [-0.01, -2.28, 26.68], [1.97, -12.53, 26.69], [-1.97, -3.42, 28.86], [1.95, -10.27, 6.61], [-0.01, -11.4, 8.69], [1.97, -7.98, 8.68], [3.96, -9.11, 10.12], [-0.02, -9.13, 10.14], [1.98, -10.25, 11.59], [3.94, -6.84, 11.59], [1.97, -7.98, 13.91], [-0.0, -11.4, 13.91], [0.0, -9.12, 16.26], [3.95, -9.12, 16.26], [-1.97, -10.26, 17.71], [1.97, -10.26, 17.71], [1.97, -7.98, 19.15], [-0.0, -11.4, 19.15], [3.95, -9.12, 21.51], [-0.0, -9.12, 21.51], [1.96, -10.26, 23.77], [-1.97, -10.25, 23.77], [-0.02, -11.41, 25.28], [1.99, -7.97, 25.25], [3.94, -9.12, 26.67], [-0.0, -9.12, 26.67], [1.98, -10.22, 28.85], [-3.45, -7.49, 43.79], [-2.76, -1.85, 43.56], [-0.51, -2.3, 43.1], [1.44, -5.69, 41.27], [-4.17, -6.23, 41.33], [-0.48, -2.36, 39.51], [-2.7, -1.93, 39.09], [-3.44, -7.49, 38.69], [-5.37, -4.15, 36.89], [0.23, -3.59, 36.91], [-3.45, -7.48, 35.11], [-2.71, -1.92, 34.73], [-0.47, -2.37, 34.3], [1.47, -5.72, 32.64], [-4.19, -6.22, 32.42], [0.99, -11.76, 43.79], [1.68, -6.13, 43.56], [-1.99, -9.99, 43.1], [-0.04, -13.39, 41.27], [0.27, -10.5, 41.33], [-1.96, -10.05, 39.51], [1.74, -6.21, 39.09], [1.0, -11.77, 38.69], [-0.92, -8.42, 36.9], [-1.25, -11.29, 36.91], [0.99, -11.76, 35.11], [1.73, -6.2, 34.73], [-1.95, -10.06, 34.31], [-0.0, -13.44, 32.6], [0.22, -10.51, 32.42], [-0.49, -5.78, 43.79], [-5.72, -3.56, 43.56], [-3.47, -4.01, 43.1], [-1.52, -7.4, 41.27], [-1.21, -4.52, 41.33], [-3.44, -4.07, 39.51], [-5.66, -3.64, 39.09], [-0.48, -5.78, 38.69], [-2.41, -2.44, 36.9], [-2.73, -5.3, 36.91], [-0.48, -5.78, 35.11], [-5.67, -3.63, 34.72], [-3.43, -4.09, 34.29], [-1.52, -7.43, 32.64], [-1.2, -4.52, 32.43], [3.95, -10.05, 43.79], [-1.28, -7.84, 43.56], [0.97, -8.28, 43.1], [2.92, -11.68, 41.27], [3.23, -8.79, 41.33], [1.0, -8.34, 39.51], [-1.22, -7.92, 39.09], [3.96, -10.06, 38.69], [2.03, -6.72, 36.89], [1.71, -9.58, 36.91], [3.96, -10.05, 35.11], [-1.22, -7.91, 34.73], [1.01, -8.37, 34.28], [2.92, -11.68, 32.66], [3.27, -8.76, 32.41]], "relaxed_positions_A": [[-0.02, -6.85, 6.61], [-1.98, -7.98, 8.69], [-0.0, -4.56, 8.68], [1.98, -5.69, 10.12], [-2.0, -5.71, 10.14], [0.0, -6.84, 11.59], [1.96, -3.42, 11.59], [0.0, -4.56, 13.91], [-1.97, -7.98, 13.91], [-1.97, -5.7, 16.26], [1.97, -5.7, 16.26], [-3.95, -6.84, 17.71], [0.0, -6.84, 17.71], [0.0, -4.56, 19.15], [-1.97, -7.98, 19.15], [1.97, -5.7, 21.51], [-1.97, -5.7, 21.51], [-0.01, -6.84, 23.85], [-3.95, -6.83, 23.85], [-1.99, -7.98, 25.31], [0.01, -4.55, 25.29], [1.98, -5.7, 26.72], [-1.97, -5.7, 26.71], [0.0, -6.83, 28.83], [-2.0, -3.43, 6.61], [-3.96, -4.56, 8.69], [3.95, -11.4, 8.68], [0.01, -2.28, 10.12], [1.95, -12.55, 10.14], [-1.97, -3.42, 11.59], [5.91, -10.26, 11.59], [-1.97, -1.14, 13.91], [-3.95, -4.56, 13.91], [-3.95, -2.28, 16.26], [0.0, -2.28, 16.26], [-5.92, -3.42, 17.71], [-1.97, -3.42, 17.71], [-1.97, -1.14, 19.15], [-3.95, -4.56, 19.15], [0.0, -2.28, 21.51], [-3.95, -2.28, 21.51], [-1.99, -3.42, 23.86], [-5.92, -3.42, 23.85], [-3.97, -4.57, 25.32], [-1.96, -1.13, 25.3], [-0.0, -2.28, 26.73], [1.97, -12.54, 26.73], [-1.97, -3.45, 28.89], [1.95, -10.27, 6.61], [-0.01, -11.4, 8.69], [1.97, -7.98, 8.68], [3.96, -9.11, 10.12], [-0.02, -9.13, 10.14], [1.98, -10.25, 11.59], [3.94, -6.84, 11.59], [1.97, -7.98, 13.91], [0.0, -11.4, 13.91], [0.0, -9.12, 16.26], [3.95, -9.12, 16.26], [-1.97, -10.26, 17.71], [1.97, -10.26, 17.71], [1.97, -7.98, 19.15], [0.0, -11.4, 19.15], [3.95, -9.12, 21.51], [0.0, -9.12, 21.51], [1.97, -10.27, 23.85], [-1.97, -10.25, 23.84], [-0.02, -11.41, 25.32], [1.99, -7.97, 25.29], [3.95, -9.11, 26.71], [-0.0, -9.11, 26.71], [1.96, -10.22, 28.86], [-3.46, -7.47, 43.84], [-2.77, -1.83, 43.61], [-0.52, -2.28, 43.15], [1.43, -5.67, 41.32], [-4.18, -6.21, 41.38], [-0.49, -2.34, 39.55], [-2.71, -1.92, 39.14], [-3.45, -7.47, 38.74], [-5.39, -4.12, 36.93], [0.22, -3.58, 36.93], [-3.44, -7.49, 35.14], [-2.71, -1.92, 34.74], [-0.48, -2.37, 34.28], [1.49, -5.75, 32.63], [-4.17, -6.25, 32.39], [0.98, -11.74, 43.84], [1.67, -6.11, 43.61], [-2.0, -9.97, 43.15], [-0.05, -13.37, 41.32], [0.26, -10.48, 41.38], [-1.98, -10.03, 39.55], [1.73, -6.19, 39.14], [0.99, -11.75, 38.74], [-0.94, -8.4, 36.94], [-1.26, -11.27, 36.94], [1.0, -11.77, 35.13], [1.73, -6.19, 34.74], [-1.96, -10.06, 34.31], [0.0, -13.46, 32.59], [0.22, -10.54, 32.41], [-0.5, -5.76, 43.84], [-5.73, -3.54, 43.61], [-3.49, -3.99, 43.15], [-1.53, -7.38, 41.32], [-1.22, -4.5, 41.38], [-3.46, -4.05, 39.55], [-5.67, -3.62, 39.14], [-0.49, -5.76, 38.74], [-2.43, -2.41, 36.93], [-2.74, -5.29, 36.93], [-0.48, -5.78, 35.14], [-5.68, -3.62, 34.72], [-3.44, -4.08, 34.28], [-1.5, -7.46, 32.63], [-1.18, -4.55, 32.42], [3.94, -10.03, 43.84], [-1.29, -7.82, 43.61], [0.96, -8.26, 43.15], [2.91, -11.66, 41.32], [3.22, -8.77, 41.38], [0.99, -8.32, 39.55], [-1.23, -7.9, 39.14], [3.95, -10.04, 38.74], [2.01, -6.69, 36.94], [1.7, -9.56, 36.93], [3.97, -10.06, 35.13], [-1.23, -7.9, 34.74], [1.0, -8.36, 34.27], [2.93, -11.7, 32.65], [3.29, -8.77, 32.4]], "largest_force_eV_per_A": 0.015}, "notes_on_the_results": {"warnings": ["Alone, the slab of RbLuS₂ has states deep in its gap, as a face that isn't fully reconstructed does. Its bare levels, the dipole and the work may therefore be far from a real surface's, and so may the line-up where the crystals hardly bond.", "The Fermi level has reached r²SCAN's own valence band, whose carriers hold it back, so the barriers are less sure. The edges are read just behind the relaxed atoms."]}, "run_times": ["structure search with the learned potential PET-MAD and D3 (132 atoms): 222 s on 16 vCPUs (AMD EPYC).", "r²SCAN+rVV10 potentials and edges of a bulk crystal in our DFT code (4 atoms): 9 s on 16 vCPUs (AMD EPYC).", "HSE06 band edges of a bulk crystal in our DFT code (4 atoms): 22 s on 16 vCPUs (AMD EPYC).", "r²SCAN+rVV10 relaxation of a slab in our DFT code, 3 runs (72 to 132 atoms): 152 to 2,816 s each on 16 vCPUs (AMD EPYC, Intel Xeon).", "r²SCAN+rVV10 single point of a slab in our DFT code, 2 runs (132 atoms): 1,599 to 2,258 s each on 60 vCPUs (Intel Xeon).", "r²SCAN+rVV10 single point of a slab in our DFT code (72 atoms): 454 s on 16 vCPUs (AMD EPYC).", "r²SCAN+rVV10 relaxation of a slab in our DFT code, 2 runs (60 atoms): 34 to 68 s each on 16 vCPUs (AMD EPYC).", "r²SCAN+rVV10 single point of a slab in our DFT code, 2 runs (60 atoms): 78 to 101 s each on 16 vCPUs (AMD EPYC)."]}